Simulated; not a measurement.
{"property": "nucleation of a metal on a surface: a small cluster, flat against heaped", "metal": "Cu", "atoms": 4, "substrate": "Ru(0001), with a full layer of H in fcc hollows", "series": ["Cu clusters on Ru(0001), with a full layer of H in fcc hollows, by the number of atoms", "Clusters of 4 atoms on Ru(0001), with a full layer of H in fcc hollows, by the metal", "Clusters of 4 Cu atoms, by the substrate"], "slab": "The slab was cut from the bulk crystal, with 4 atomic layers. The lowest 2 are held at the bulk's places. Its cell has 80 atoms.", "method": "Plane-wave PAW DFT, with a dipole correction, a 3×3 k-mesh and 0.15 eV of Gaussian smearing, from which the energies are extrapolated to none. r²SCAN+rVV10 (cutoff 510 eV) chose the structures. RPBE (510 eV) and PBEsol (510 eV) relaxed those again wherever they give a value, with no wider search. All are on r²SCAN+rVV10's lattice. In the DFT code each final energy had a search for lower electronic states with collinear spins, which doesn't try every magnetic order. There is no spin–orbit, zero-point or thermal term, and no vibrations were calculated. The free atom is in each method's lowest state, which needn't be the real atom's.", "search": "The learned potentials PET-MAD-S v1.6.0 and PET-OMat-S v1.0.0 (with D3) and a third one relaxed 450 random, grown and altered starts, and any that split or came within 4.3 Å of its periodic image was dropped. r²SCAN+rVV10 at 450 eV on a 2×2 k-mesh shifted off Γ began to relax 19 of their low structures, and went on with 6, of which 3 had the full settings. A potential also chose some of the relaxations' steps, but every structure here ends on DFT's own forces (at most 0.06 eV/Å, or 0.08 in the other relaxed methods).", "definitions": "A cluster is heaped if an atom sits on top of others, or stands over 1.2 Å above one and clearly further from the slab, so an upright one counts. Any other is called flat, and can be tilted, puckered or even three-dimensional. Either may be a saddle. One under which a bond of the slab has parted counts apart, as reacted. Reactions, alloying and defects weren't searched for. But for their difference, the energies are of the lower of flat and heaped, and a positive binding is a gain.", "known_errors": "This method missed our own marks against measurements. In r²SCAN+rVV10, dimers' binding on metals had a median error of 47% (0.09 eV; always guessing the measured median gives 34%), too strong in 6 of 14, with the right sign in 10 of 11 changes over 0.1 eV. Lone atoms' binding, nearly all on metals, had a median error of 26% (0.53 eV; always guessing the measured median gives 15%), too strong in 21 of 26, with the right sign in 48 of 62 changes over 0.1 eV. Whether the flat cluster of six is the lower gave the observed wetting in 50 of 59 pairs, and wrongly said 'wets' in 9 and 'does not wet' in 0, while guessing that metals alone are wetted gets 50. No nitride, silica or passivated face was among these. A search of twice the effort from another seed, on 25 random pairs of this sort, ended over 0.1 eV lower for 8 of 129 structures and as much higher for 1 (by at most 1.2 eV, or 11% of that one's binding against free atoms). It found 6 forms that the first hadn't, and missed 3. With a denser mesh (and a metal one layer thicker) or a wider sheet, the binding per atom of 12 clusters of four against free atoms moved by at most 0.09 eV (2%). Heaped less flat moved by at most 0.11 eV (10% of its mean size), but for one case whose new search missed the lowest heap, by 2.0 eV.", "doubts": ["Some of these results are doubtful; see the notes after them."], "energies_eV": {"heaped less flat, for the whole cluster (positive if flat is lower)": {"r²SCAN+rVV10": -0.04, "RPBE": -0.38, "PBEsol": -0.03}, "binding per atom, against lone adatoms": {"r²SCAN+rVV10": 0.42, "RPBE": 0.44, "PBEsol": 0.42}, "binding of the last atom, against a lone adatom": {"r²SCAN+rVV10": 0.37, "RPBE": 0.65, "PBEsol": 0.35}, "energy per atom over the bulk metal": {"r²SCAN+rVV10": 0.9, "RPBE": 0.71, "PBEsol": 0.84}, "binding per atom, against free atoms": {"r²SCAN+rVV10": 3.23, "RPBE": 2.33, "PBEsol": 3.23}, "binding against two clusters, of 2 and 2 atoms": {"r²SCAN+rVV10": 0.96, "RPBE": 1.18, "PBEsol": 0.91}}, "agreement_on_the_sign": {"heaped less flat, for the whole cluster (positive if flat is lower)": "too close to tell, as a value is within 0.05 eV of zero", "binding per atom, against lone adatoms": "all 3 methods agree"}, "reacted_over_the_lowest_intact_in_r²SCAN+rVV10_eV": -0.39, "structures_in_r²SCAN+rVV10": {"surface_cell_ang": [[10.79, 0.0], [-5.39, 9.34]], "flat": {"shape": "planar", "raised_atoms": 0, "distances_between_neighbours_ang": [2.43, 2.43, 2.44, 2.51, 2.51], "each_atom's_nearest_in_the_slab_ang": ["H 1.88, H 1.93, H 1.99, Ru 2.65, Ru 2.66, Ru 2.68", "H 1.90, H 1.95, H 1.95, Ru 2.56, Ru 2.63, Ru 2.63", "H 1.88, H 1.93, H 1.99, Ru 2.65, Ru 2.66, Ru 2.68", "H 1.89, H 1.92, H 1.92, Ru 2.60, Ru 2.60, Ru 2.71"], "heights_over_the_clean_slab's_highest_atom_but_H_ang": [2.11, 2.07, 2.11, 2.1], "largest_move_of_a_slab_atom_but_H_ang": 0.12, "bader_charge_e": 0.81, "atoms'_Hirshfeld_moments_muB": [0.0, 0.0, 0.0, 0.0], "moment_of_the_cell_muB": 0.0, "work_function_eV": 4.42, "binding_within_the_cluster_lifted_off_and_frozen_eV": 6.47, "binding_of_that_frozen_cluster_to_the_slab_eV": 6.42, "distance_to_its_periodic_image_ang": 7.4, "atoms_from_its_middle_ang": ["Cu -0.63 -1.05 0.01", "Cu -1.84 1.06 -0.03", "Cu 0.59 1.07 0.01", "Cu 1.88 -1.08 0.00"], "nearest_slab_atoms_ang": ["H 1.97 1.94 -0.93", "H -0.69 -2.68 -0.93", "H 0.71 -0.41 -1.32", "H -3.29 1.90 -0.93", "H 3.41 -0.44 -0.96", "H 2.09 -2.73 -0.96", "H -2.35 -0.67 -0.78", "H -0.60 2.37 -0.78", "Ru -0.69 0.40 -2.22", "Ru 2.10 0.43 -2.10", "Ru 0.68 -2.03 -2.10", "Ru -2.00 2.71 -2.07", "Ru -3.34 0.38 -2.07", "Ru 0.69 2.73 -2.05", "Ru -2.02 -1.96 -2.05", "Ru 3.41 -1.97 -2.05", "H -3.33 -2.75 -1.06", "H 0.72 4.26 -1.06", "H -4.70 -0.37 -1.09", "H -2.03 4.26 -1.09"]}, "heaped": {"shape": "three-dimensional", "raised_atoms": 1, "distances_between_neighbours_ang": [2.36, 2.36, 2.36, 2.47, 2.47, 2.47], "each_atom's_nearest_in_the_slab_ang": ["H 3.36", "H 1.86, H 1.95, H 1.95, Ru 2.62, Ru 2.62, Ru 2.64", "H 1.86, H 1.95, H 1.95, Ru 2.62, Ru 2.62, Ru 2.64", "H 1.86, H 1.94, H 1.95, Ru 2.62, Ru 2.62, Ru 2.64"], "heights_over_the_clean_slab's_highest_atom_but_H_ang": [3.97, 2.08, 2.08, 2.08], "largest_move_of_a_slab_atom_but_H_ang": 0.14, "bader_charge_e": 0.69, "atoms'_Hirshfeld_moments_muB": [0.0, 0.0, 0.0, 0.0], "moment_of_the_cell_muB": 0.0, "work_function_eV": 4.16, "binding_within_the_cluster_lifted_off_and_frozen_eV": 6.0, "binding_of_that_frozen_cluster_to_the_slab_eV": 6.93, "distance_to_its_periodic_image_ang": 8.3, "atoms_from_its_middle_ang": ["Cu 0.00 0.00 1.42", "Cu 0.00 -1.42 -0.47", "Cu -1.23 0.71 -0.47", "Cu 1.23 0.71 -0.47"], "nearest_slab_atoms_ang": ["H 0.00 -3.05 -1.38", "H -2.64 1.53 -1.38", "H 2.64 1.53 -1.38", "H 1.70 -0.98 -1.30", "H 0.00 1.97 -1.31", "H -1.70 -0.98 -1.31", "Ru 2.70 0.00 -2.53", "Ru 1.35 -2.34 -2.53", "Ru -1.35 -2.34 -2.53", "Ru -1.35 2.34 -2.53", "Ru 1.35 2.34 -2.53", "Ru -2.70 0.00 -2.53", "Ru 0.00 0.00 -2.69", "H 4.05 -0.76 -1.53", "H 2.68 -3.13 -1.53", "H -2.68 -3.13 -1.53", "H -1.37 3.89 -1.53", "H 1.37 3.89 -1.53", "H -4.05 -0.76 -1.53"]}, "reacted": {"shape": "planar", "distances_between_neighbours_ang": [2.41, 2.42, 2.44, 2.45, 2.47], "each_atom's_nearest_in_the_slab_ang": ["H 1.87, H 1.92, Ru 2.60, Ru 2.60, Ru 2.63", "H 1.66, H 1.80, Ru 2.61, Ru 2.65, Ru 2.65", "H 1.86, H 1.95, H 1.96, Ru 2.55, Ru 2.61, Ru 2.62", "H 1.65, H 1.80, Ru 2.53, Ru 2.58, Ru 2.68"], "heights_over_the_clean_slab's_highest_atom_but_H_ang": [2.05, 2.1, 2.03, 2.05], "slab_bonds_parted": {"H–Ru": 2}, "largest_move_of_a_slab_atom_but_H_ang": 0.11, "bader_charge_e": 0.87, "atoms'_Hirshfeld_moments_muB": [0.0, 0.0, 0.0, 0.0], "moment_of_the_cell_muB": 0.0, "work_function_eV": 4.35, "distance_to_its_periodic_image_ang": 7.4, "atoms_from_its_middle_ang": ["Cu 0.59 1.07 -0.01", "Cu -0.59 -1.04 0.04", "Cu -1.85 1.02 -0.03", "Cu 1.86 -1.05 0.00"], "nearest_slab_atoms_ang": ["H 0.64 -2.15 -0.08", "H 3.32 -0.48 -0.88", "H -2.24 -0.79 -0.64", "H -3.28 1.85 -0.89", "H 1.97 1.92 -0.92", "H -0.62 2.36 -0.77", "H -1.03 -2.92 -0.90", "H 2.38 -2.94 -0.91", "Ru 2.05 0.38 -2.08", "Ru -0.66 0.34 -2.17", "Ru 0.67 -2.03 -2.08", "Ru 0.67 2.70 -2.04", "Ru -2.01 2.68 -2.04", "Ru -3.38 0.35 -2.06", "Ru -2.02 -1.97 -1.99", "Ru 3.37 -1.99 -2.01", "H 0.71 4.23 -1.03", "H -4.72 -0.42 -1.04", "H -2.06 4.22 -1.05"]}}, "lone_adatom": {"binding_against_the_free_atom_eV": {"r²SCAN+rVV10": 2.81, "RPBE": 1.89, "PBEsol": 2.82}, "in_r²SCAN+rVV10": {"each_atom's_nearest_in_the_slab_ang": ["H 1.83, H 1.84, H 1.84, Ru 2.55, Ru 2.55, Ru 2.55"], "heights_over_the_clean_slab's_highest_atom_but_H_ang": [1.99], "largest_move_of_a_slab_atom_but_H_ang": 0.03, "bader_charge_e": 0.36, "atoms'_Hirshfeld_moments_muB": [0.0], "moment_of_the_cell_muB": 0.0, "work_function_eV": 4.5}}, "free_atom's_unpaired_electrons": {"r²SCAN+rVV10": 1.0, "RPBE": 1.0, "PBEsol": 1.0}, "bulk_metal_cohesive_energy_eV": {"r²SCAN+rVV10": 4.14, "RPBE": 3.04, "PBEsol": 4.08}, "clean_slab_in_r²SCAN+rVV10": {"work_function_eV": 5.06}, "other_runs": "Those of the lone adatom, the clean slab and the other references are in this pair's record of two atoms, and each smaller cluster's in its own.", "notes_on_the_results": {"doubts": ["With 2 and 4 Cu a reacted structure lies lower in r²SCAN+rVV10, so the intact ones that the energies use are only metastable."]}, "run_times": ["relaxations with a learned potential, and not DFT, 5 runs (84 atoms): 1 to 14 s each on one shared H100.", "search for a cluster's structures on the learned potential PET-MAD-S v1.6.0 (84 atoms): 601 s on 8 vCPUs (AMD EPYC).", "search for a cluster's structures on the learned potential PET-OMat-S v1.0.0 (84 atoms): 334 s on 8 vCPUs (AMD EPYC).", "r²SCAN+rVV10 points of a first look at a cluster, in the DFT code, 9 runs (84 atoms): 65 to 216 s each on 8 vCPUs (AMD EPYC, Intel Xeon).", "r²SCAN+rVV10 points of a first look at a cluster (first steps chosen on PET-MAD-S v1.6.0, corrected to them), in the DFT code, 5 runs (84 atoms): 83 to 126 s each on 8 vCPUs (AMD EPYC, Intel Xeon).", "r²SCAN+rVV10 points of a first look at a cluster (first steps chosen on PET-OMat-S v1.0.0, corrected to them), in the DFT code, 5 runs (84 atoms): 77 to 205 s each on 8 vCPUs (AMD EPYC, Intel Xeon).", "r²SCAN+rVV10 points that relax a cluster (first steps chosen on PET-MAD-S v1.6.0, corrected to them), in the DFT code (84 atoms): 109 s on 8 vCPUs (Intel Xeon).", "r²SCAN+rVV10 points that relax a cluster, with the search for lower states (first steps chosen on PET-MAD-S v1.6.0, corrected to them), in the DFT code (84 atoms): 921 s on 16 vCPUs (Intel Xeon).", "r²SCAN+rVV10 points that relax a cluster, with the search for lower states (first steps chosen on PET-OMat-S v1.0.0, corrected to them), in the DFT code (84 atoms): 2,329 s on 16 vCPUs (Intel Xeon).", "r²SCAN+rVV10 points that relax a cluster, with the search for lower states, in the DFT code (84 atoms): 1,894 s on 16 vCPUs (Intel Xeon).", "RPBE points that relax a cluster, with the search for lower states (first steps chosen on PET-MAD-S v1.6.0, corrected to them), in the DFT code (84 atoms): 387 s on 16 vCPUs (AMD EPYC).", "PBEsol points that relax a cluster, with the search for lower states (first steps chosen on PET-MAD-S v1.6.0, corrected to them), in the DFT code (84 atoms): 286 s on 16 vCPUs (AMD EPYC).", "r²SCAN+rVV10 single points of a cluster lifted off its slab, with the search for lower states, in the DFT code, 2 runs (4 atoms): 51 to 244 s each on 8 vCPUs (AMD EPYC, Intel Xeon).", "RPBE points that relax a cluster, with the search for lower states (first steps chosen on PET-OMat-S v1.0.0, corrected to them), in the DFT code (84 atoms): 315 s on 16 vCPUs (AMD EPYC).", "PBEsol points that relax a cluster, with the search for lower states (first steps chosen on PET-OMat-S v1.0.0, corrected to them), in the DFT code (84 atoms): 444 s on 16 vCPUs (AMD EPYC)."]}